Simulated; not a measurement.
{"material": "Fm-3m Pt(111) on I-42d SiO₂(101)", "family": "metals on semiconductors and insulators", "design": {"substrate": "SiO2 I-42d", "film": "Pt", "fit": 1}, "method": "One abrupt interface between two stoichiometric slabs in vacuum, at 0 K, with the film strained to the substrate. Indices are on the axes of each space group's standard setting. Each crystal was relaxed beforehand in r²SCAN+rVV10 in VASP. The learned potential PET-MAD ranked its faces and endings, and with D3 chose the arrangement, and but for magnetic metals and some other magnets set the film's thinning and inner displacements and each slab's far face, which DFT holds as they are. r²SCAN+rVV10 in our DFT code (PAW, 480 eV, dipole correction) relaxed up to 6 Å on each side of the interface, and the same atoms of each slab alone, for up to three pairs of endings. The values are those of the pair with the highest work of separation less the cost of its two cuts, which is the potential's less what the bare slabs gain in DFT. That pair's bare substrate is then looked up in a table, made once beforehand, of the slabs that this library's calculations relaxed for the same cut of that face. The lowest in the same cell and on the same k-mesh is taken, unless one on another mesh, or in a smaller cell that tiles this one, is clearly lower. Any with more paired anions is passed over. The table's slab is run as it stands, in this cell and on this k-mesh, and here it's 1.31 J/m² lower than the search's own. So the work of separation, the substrate's bare levels and the dipole are that slab's. The bare film is the search's own, and may not be its lowest. The field that carries the joined cell's band edges to the interface is still fitted with the search's own slab. Band edges are those of the unstrained bulk crystals in HSE06, plus any spin–orbit shift, lined up by the atoms' potentials in each slab's middle, and followed to the interface along any field there.", "check_against_measurements": {"summary": "The barriers were compared with published measurements on 249 pairs, whatever face was measured and with a pair's two barriers related by its measured gap, and were 0.45 eV off for electrons and 0.53 for holes (root mean square), with the largest misses on wide gaps. Their differences between two substrates under one metal beat predicting none, though for electrons only narrowly without the gaps of over 5 eV, but those between two metals on one substrate didn't: they were 0.44 eV off against 0.38, though 70% of those measured at 0.2 eV or more had the right sign. The works were compared with those of 62 pairs, mostly from liquid drops on ceramics or glass and then raised by 28% (the median by which the solid metals' calculated surface energies exceed their liquids' measured surface tensions), and were 0.76 J/m² too high on average, most of all on nitrides, SiC and diamond, and their differences were worse than predicting none (1.04 against 0.54 J/m²). The dipole is unchecked. Where two metals' barriers were calculated to differ by 0.65 eV or more, the measured difference was typically a third of that, so a ranking of metals is the calculation's, and may not hold in real contacts. The 25 electron barriers that were calculated at 0.6 eV or less, with 1.5 eV or more for holes, were 0.5 eV too low on average. About a fifth of the library was added after this comparison: most of its magnets, ordered alloys and semimetals, every crystal of over 24 atoms, and those with Pr, Nd or a noble gas. Eleven electron barriers with those metals, seven of them Cr's, were then 0.77 eV off, or 0.43 without Cr on BN, which was 2.2 eV too low. Three more were stopped unfinished.", "properties": {"electron barrier": {"bar": "missed, with an error in a change of substrate of 0.63 eV, against a bar of 0.40 and 1.31 for predicting no change", "least_change_taken_as_resolved": "0.65 eV"}, "hole barrier": {"bar": "missed, with an error in a change of substrate of 0.80 eV, against a bar of 0.40 and 1.71 for predicting no change", "least_change_taken_as_resolved": "0.8 eV"}}, "failed": {"a barrier's change between two metals on one substrate": "an error of 0.44 eV, against a bar of 0.40 and 0.38 for predicting no change", "work of separation": "an error in a change of 1.04 J/m², against a bar of 0.45 and 0.54 for predicting no change"}}, "known_limit": "Against measurements of liquid metals on crystals with a gap, this method's works of separation did worse than predicting no change. They are those of ideal, clean faces, and can be many times the measured ones, above all on diamond, SiC and nitrides. Our DFT code often warns that a k-mesh, which is shifted off Γ, lacks the crystal's symmetry. For 107 bulk crystals with that warning, the HSE06 gaps were within 0.1 eV of VASP's. Its effect on the slabs is untested.", "warnings": ["Nothing tests how far the two crystals would react in time, or whether this interface could be grown. Other faces, endings or oxygen contents can give very different values."], "caution": "Some of these results are doubtful; see the notes after them.", "substrate": {"formula": "SiO2", "space_group": "I-42d", "lattice_lengths_A": [4.886, 4.886, 7.298], "face": "(101)", "cells_in_the_ending": 2, "outer_planes_before_relaxing": "O, Si₂O₂ at 1.6 Å, O₂ at 2.0 Å, Si₂O₂ at 2.5 Å", "on_the_relaxed_bare_face": "each element's outermost atom lies at a depth of 0.0 Å for O and 1.1 Å for Si", "hse06_gap_eV": 7.83, "r2scan_rvv10_gap_without_spin_orbit_coupling_eV": 6.53, "spin_orbit_coupling_included": false, "bare_ionisation_energy_eV": 9.99, "bare_electron_affinity_eV": 2.16}, "film": {"formula": "Pt", "space_group": "Fm-3m", "lattice_lengths_A": [3.935, 3.935, 3.935], "face": "(111)", "cells_in_the_ending": 1, "outer_planes_before_relaxing": "Pt, Pt at 2.3 Å", "note": "The lattice lengths are the unstrained crystal's, and the bare levels the strained film's.", "bare_work_function_eV": 5.87}, "fit": "13 cells of Pt(111) on 4 of SiO₂(101), with [13-4] along [010], in 85.8 Å² and 198 atoms; the film is strained by +1.1% and −2.6% in the plane and +1.2% along its normal", "values": {"electron_barrier_eV": 3.99, "hole_barrier_eV": 3.84, "work_of_separation_J_per_m2": 0.76, "shortest_distance_across_A": 2.12, "interface_dipole_eV": -0.28}, "standard_errors": {"electron_barrier_eV": 0.15, "hole_barrier_eV": 0.15, "interface_dipole_eV": 0.15}, "definitions": {"electron_barrier_eV": "The substrate's conduction edge less the Fermi level.", "hole_barrier_eV": "The Fermi level less the substrate's valence edge.", "work_of_separation_J_per_m2": "The energy to part the interface into two relaxed slabs, with the film still strained.", "shortest_distance_across_A": "The shortest distance between an atom of the substrate and one of the film.", "interface_dipole_eV": "How far joining raises the film's levels against the substrate's, from where a common vacuum level puts them.", "standard_errors": "Rough allowances for tied endings, a field in a slab, charge in r²SCAN's bands or a semimetal's gap on the k-mesh. They aren't statistical, and leave out the method's own error."}, "search": ["the learned potential PET-MAD, with D3's dispersion, relaxed 64 placings of 2 pairs of endings, and has a work of separation of 1.98 J/m² for this one, against its own bare slabs", "SiO₂(101) is made neutral by a partly filled outer plane, and ends, before relaxing and in 2 cells of its face, in O, Si₂O₂ at 1.6 Å, O₂ at 2.0 Å, Si₂O₂ at 2.5 Å"], "other_endings": ["with SiO₂ ending in O, O at 0.4 Å, Si₂O at 0.9 Å, O₂ at 2.5 Å, the search's own cells rank 0.47 J/m² behind in the same DFT, and that pair was taken no further"], "bonding": "shortest distance across 2.12 Å (Pt–O, the film's atom first); contacts within 1.17 times their covalent radii and 0.7 Å of both atoms' shortest: Pt–O 4.7 per nm² at 2.12–2.17 Å, Pt–Si 2.3 per nm² at 2.29–2.30 Å", "structure": {"cell_A": [[-9.771, 0.0, 0.0], [-4.886, -8.782, 0.0], [0.0, 0.0, 46.08]], "symbols": "O Si Si O O O O O O Si Si O O Si Si O O O O O O Si Si O O Si Si O O O O O O Si Si O O Si Si O O O O O O Si Si O O Si Si O O O O O O Si Si O O Si Si O O O O O O Si Si O O Si Si O O O O O O Si Si O O Si Si O O O O O O Si Si O O Si Si O O O O O O Si Si O O Si Si O O O O O O Si Si O Pt Pt Pt Pt Pt Pt Pt Pt Pt Pt Pt Pt Pt Pt Pt Pt Pt Pt Pt Pt Pt Pt Pt Pt Pt Pt Pt Pt Pt Pt Pt Pt Pt Pt Pt Pt Pt Pt Pt Pt Pt Pt Pt Pt Pt Pt Pt Pt Pt Pt Pt Pt Pt Pt Pt Pt Pt Pt Pt Pt Pt Pt Pt Pt Pt Pt Pt Pt Pt Pt Pt Pt Pt Pt Pt Pt Pt Pt", "substrate_atoms": 120, "positions_from_the_learned_potential_A": [[-6.8, -6.27, 6.52], [-10.04, -2.19, 8.57], [-7.37, -6.56, 7.91], [-6.22, -3.24, 8.12], [-8.61, -7.64, 8.09], [-8.03, -5.21, 8.69], [-5.52, -0.69, 8.61], [-8.59, -2.63, 8.94], [-6.24, -7.03, 9.06], [-7.44, -3.81, 9.08], [-4.94, -7.94, 9.07], [-6.82, -3.65, 10.56], [-9.27, -8.12, 10.58], [-9.77, -8.15, 12.11], [-7.33, -3.76, 12.11], [-6.11, -0.42, 12.18], [-8.55, -4.81, 12.18], [-7.86, -2.32, 12.62], [-5.41, -6.72, 12.62], [-8.55, -8.62, 13.06], [-6.11, -4.23, 13.06], [-7.33, -0.89, 13.13], [-4.89, -5.28, 13.13], [-6.8, -0.97, 14.65], [-9.24, -5.36, 14.65], [-9.77, -5.44, 16.17], [-7.33, -1.04, 16.17], [-6.11, -6.49, 16.24], [-8.55, -2.1, 16.24], [-7.86, -8.39, 16.68], [-5.41, -4.0, 16.68], [-8.55, -5.9, 17.12], [-6.11, -1.51, 17.12], [-7.33, -6.95, 17.19], [-4.89, -2.56, 17.19], [-6.8, -7.03, 18.71], [-9.24, -2.64, 18.71], [-9.77, -2.72, 20.23], [-7.33, -7.11, 20.23], [-6.11, -3.77, 20.3], [-8.55, -8.16, 20.3], [-7.86, -5.67, 20.74], [-5.41, -1.28, 20.74], [-8.56, -3.19, 21.18], [-6.1, -7.57, 21.18], [-7.33, -4.22, 21.24], [-4.89, -8.63, 21.25], [-6.76, -4.16, 22.76], [-9.23, -8.72, 22.78], [-9.49, -8.76, 24.37], [-7.37, -4.23, 24.25], [-5.77, -1.05, 24.7], [-8.76, -5.05, 24.08], [-7.65, -2.8, 24.95], [-5.41, -7.43, 24.77], [-8.23, -0.24, 25.14], [-6.3, -5.01, 25.17], [-7.12, -1.37, 25.53], [-4.98, -5.93, 25.15], [-9.04, -5.39, 26.59], [-11.68, -6.27, 6.52], [-5.15, -2.19, 8.57], [-12.25, -6.56, 7.91], [-11.11, -3.24, 8.12], [-13.49, -7.64, 8.09], [-3.14, -5.21, 8.69], [-0.63, -0.69, 8.61], [-3.71, -2.63, 8.94], [-11.12, -7.03, 9.06], [-2.56, -3.81, 9.08], [-9.82, -7.94, 9.07], [-11.7, -3.65, 10.56], [-14.15, -8.12, 10.58], [-4.89, -8.15, 12.11], [-2.44, -3.76, 12.11], [-1.22, -0.42, 12.18], [-3.66, -4.81, 12.18], [-2.97, -2.32, 12.62], [-10.3, -6.72, 12.62], [-13.44, -8.62, 13.06], [-10.99, -4.23, 13.06], [-2.44, -0.89, 13.13], [-9.77, -5.28, 13.13], [-1.92, -0.97, 14.65], [-4.36, -5.36, 14.65], [-4.89, -5.44, 16.17], [-2.44, -1.04, 16.17], [-10.99, -6.49, 16.24], [-3.66, -2.1, 16.24], [-12.74, -8.39, 16.68], [-10.3, -4.0, 16.68], [-3.66, -5.9, 17.12], [-1.22, -1.51, 17.12], [-12.21, -6.95, 17.19], [-9.77, -2.56, 17.19], [-11.69, -7.03, 18.71], [-4.36, -2.64, 18.71], [-4.89, -2.72, 20.23], [-12.21, -7.11, 20.23], [-10.99, -3.77, 20.3], [-13.44, -8.16, 20.3], [-12.74, -5.67, 20.74], [-10.3, -1.28, 20.74], [-3.67, -3.18, 21.18], [-10.99, -7.58, 21.18], [-2.45, -4.23, 21.22], [-9.77, -8.63, 21.26], [-11.68, -4.31, 22.74], [-9.32, -0.04, 22.79], [-9.64, -0.08, 24.37], [-2.55, -4.4, 24.2], [-0.87, -1.28, 24.82], [-3.86, -5.34, 24.14], [-2.94, -2.93, 24.73], [-9.93, -7.3, 24.89], [-3.26, -0.38, 25.17], [-11.2, -5.04, 25.17], [-2.3, -1.65, 25.51], [-9.75, -5.73, 25.16], [-4.33, -5.95, 26.64], [-9.43, -7.57, 39.56], [-9.8, -6.0, 37.25], [-4.16, -0.37, 34.97], [-9.4, -7.59, 32.71], [-9.79, -6.03, 30.46], [-10.94, -7.25, 28.18], [-8.67, -4.87, 39.56], [-9.05, -3.29, 37.25], [-8.29, -6.45, 34.97], [-8.65, -4.89, 32.7], [-9.02, -3.34, 30.44], [-10.17, -4.46, 28.12], [-7.92, -2.17, 39.56], [-8.3, -0.59, 37.25], [-7.54, -3.75, 34.97], [-7.91, -2.18, 32.68], [-8.26, -0.65, 30.42], [-9.42, -1.79, 28.07], [-6.79, -6.89, 39.56], [-7.17, -5.32, 37.25], [-6.41, -8.48, 34.97], [-6.78, -6.92, 32.7], [-7.12, -5.38, 30.4], [-8.31, -6.67, 28.11], [-6.04, -4.19, 39.56], [-6.42, -2.62, 37.25], [-5.66, -5.77, 34.97], [-6.02, -4.22, 32.73], [-6.38, -2.65, 30.42], [-7.5, -3.72, 28.2], [-5.29, -1.49, 39.56], [-10.55, -8.7, 37.25], [-4.91, -3.07, 34.97], [-5.28, -1.51, 32.68], [-10.52, -8.76, 30.4], [-6.79, -1.16, 27.82], [-4.16, -6.22, 39.56], [-4.54, -4.64, 37.25], [-13.55, -7.8, 34.97], [-4.13, -6.24, 32.72], [-4.51, -4.66, 30.47], [-5.71, -5.82, 28.23], [-3.41, -3.52, 39.56], [-3.79, -1.94, 37.25], [-3.03, -5.1, 34.97], [-3.38, -3.52, 32.66], [-3.74, -1.98, 30.36], [-4.88, -3.07, 28.09], [-2.66, -0.81, 39.56], [-7.92, -8.02, 37.25], [-2.28, -2.4, 34.97], [-2.65, -0.83, 32.65], [-7.91, -8.03, 30.35], [-4.18, -0.47, 28.04], [-11.3, -5.54, 39.56], [-11.68, -3.97, 37.25], [-10.92, -7.12, 34.97], [-11.28, -5.55, 32.71], [-11.65, -3.99, 30.23], [-3.0, -5.06, 28.11], [-10.55, -2.84, 39.56], [-1.16, -1.27, 37.25], [-10.17, -4.42, 34.97], [-10.55, -2.87, 32.65], [-1.13, -1.32, 30.39], [-2.26, -2.34, 27.74], [-9.8, -0.14, 39.56], [-5.29, -7.35, 37.25], [-9.42, -1.72, 34.97], [-9.79, -0.17, 32.73], [-5.26, -7.42, 30.47], [-6.38, -8.57, 28.08], [-12.06, -8.25, 39.56], [-12.43, -6.67, 37.25], [-6.79, -1.04, 34.97], [-12.03, -8.27, 32.7], [-12.41, -6.7, 30.45], [-13.51, -7.99, 28.2]], "relaxed_positions_A": [[-6.8, -6.27, 6.52], [-10.04, -2.19, 8.57], [-7.37, -6.56, 7.91], [-6.22, -3.24, 8.12], [-8.61, -7.64, 8.09], [-8.03, -5.21, 8.69], [-5.52, -0.69, 8.61], [-8.59, -2.63, 8.94], [-6.24, -7.03, 9.06], [-7.44, -3.81, 9.08], [-4.94, -7.94, 9.07], [-6.82, -3.65, 10.56], [-9.27, -8.12, 10.58], [-9.77, -8.15, 12.11], [-7.33, -3.76, 12.11], [-6.11, -0.42, 12.18], [-8.55, -4.81, 12.18], [-7.86, -2.32, 12.62], [-5.41, -6.72, 12.62], [-8.55, -8.62, 13.06], [-6.11, -4.23, 13.06], [-7.33, -0.89, 13.13], [-4.89, -5.28, 13.13], [-6.8, -0.97, 14.65], [-9.24, -5.36, 14.65], [-9.77, -5.44, 16.17], [-7.33, -1.04, 16.17], [-6.11, -6.49, 16.24], [-8.55, -2.1, 16.24], [-7.86, -8.39, 16.68], [-5.41, -4.0, 16.68], [-8.55, -5.9, 17.12], [-6.11, -1.51, 17.12], [-7.33, -6.95, 17.19], [-4.89, -2.56, 17.19], [-6.8, -7.03, 18.71], [-9.24, -2.64, 18.71], [-9.77, -2.72, 20.23], [-7.33, -7.11, 20.23], [-6.11, -3.77, 20.3], [-8.55, -8.16, 20.3], [-7.86, -5.67, 20.74], [-5.41, -1.28, 20.74], [-8.55, -3.18, 21.17], [-6.1, -7.57, 21.17], [-7.32, -4.22, 21.25], [-4.89, -8.64, 21.26], [-6.74, -4.15, 22.76], [-9.22, -8.71, 22.78], [-9.47, -8.76, 24.38], [-7.33, -4.23, 24.26], [-5.75, -1.04, 24.69], [-8.71, -5.06, 24.09], [-7.61, -2.8, 24.96], [-5.4, -7.45, 24.76], [-8.21, -0.25, 25.12], [-6.25, -5.02, 25.17], [-7.1, -1.36, 25.55], [-4.94, -5.96, 25.18], [-9.01, -5.38, 26.61], [-11.68, -6.27, 6.52], [-5.15, -2.19, 8.57], [-12.25, -6.56, 7.91], [-11.11, -3.24, 8.12], [-13.49, -7.64, 8.09], [-3.14, -5.21, 8.69], [-0.63, -0.69, 8.61], [-3.71, -2.63, 8.94], [-11.12, -7.03, 9.06], [-2.56, -3.81, 9.08], [-9.82, -7.94, 9.07], [-11.7, -3.65, 10.56], [-14.15, -8.12, 10.58], [-4.89, -8.15, 12.11], [-2.44, -3.76, 12.11], [-1.22, -0.42, 12.18], [-3.66, -4.81, 12.18], [-2.97, -2.32, 12.62], [-10.3, -6.72, 12.62], [-13.44, -8.62, 13.06], [-10.99, -4.23, 13.06], [-2.44, -0.89, 13.13], [-9.77, -5.28, 13.13], [-1.92, -0.97, 14.65], [-4.36, -5.36, 14.65], [-4.89, -5.44, 16.17], [-2.44, -1.04, 16.17], [-10.99, -6.49, 16.24], [-3.66, -2.1, 16.24], [-12.74, -8.39, 16.68], [-10.3, -4.0, 16.68], [-3.66, -5.9, 17.12], [-1.22, -1.51, 17.12], [-12.21, -6.95, 17.19], [-9.77, -2.56, 17.19], [-11.69, -7.03, 18.71], [-4.36, -2.64, 18.71], [-4.89, -2.72, 20.23], [-12.21, -7.11, 20.23], [-10.99, -3.77, 20.3], [-13.44, -8.16, 20.3], [-12.74, -5.67, 20.74], [-10.3, -1.28, 20.74], [-3.66, -3.18, 21.17], [-10.99, -7.58, 21.18], [-2.44, -4.23, 21.23], [-9.76, -8.63, 21.27], [-11.66, -4.33, 22.73], [-9.31, -0.04, 22.78], [-9.63, -0.09, 24.37], [-2.52, -4.41, 24.21], [-0.85, -1.3, 24.79], [-3.82, -5.37, 24.17], [-2.93, -2.94, 24.71], [-9.9, -7.29, 24.89], [-3.23, -0.4, 25.14], [-11.16, -5.04, 25.17], [-2.28, -1.67, 25.51], [-9.71, -5.72, 25.18], [-4.3, -6.02, 26.68], [-9.46, -7.61, 39.56], [-9.84, -6.04, 37.24], [-4.2, -0.41, 34.97], [-9.43, -7.6, 32.71], [-9.81, -6.02, 30.46], [-10.96, -7.25, 28.2], [-8.71, -4.91, 39.56], [-9.09, -3.33, 37.24], [-8.33, -6.49, 34.97], [-8.67, -4.91, 32.7], [-9.04, -3.33, 30.47], [-10.17, -4.45, 28.14], [-7.96, -2.21, 39.56], [-8.33, -0.63, 37.24], [-7.58, -3.79, 34.97], [-7.94, -2.19, 32.7], [-8.27, -0.63, 30.44], [-9.42, -1.79, 28.12], [-6.83, -6.94, 39.56], [-7.21, -5.36, 37.24], [-6.45, -8.52, 34.97], [-6.8, -6.93, 32.7], [-7.15, -5.37, 30.41], [-8.32, -6.67, 28.15], [-6.08, -4.23, 39.56], [-6.45, -2.66, 37.24], [-5.7, -5.82, 34.97], [-6.05, -4.23, 32.73], [-6.39, -2.62, 30.45], [-7.49, -3.7, 28.23], [-5.33, -1.53, 39.56], [-10.59, -8.74, 37.24], [-4.95, -3.11, 34.97], [-5.3, -1.52, 32.69], [-10.54, -8.76, 30.42], [-6.78, -1.13, 27.81], [-4.2, -6.26, 39.56], [-4.58, -4.69, 37.24], [-13.59, -7.84, 34.97], [-4.17, -6.25, 32.71], [-4.54, -4.65, 30.47], [-5.73, -5.79, 28.25], [-3.45, -3.56, 39.56], [-3.82, -1.98, 37.24], [-3.07, -5.14, 34.97], [-3.4, -3.53, 32.66], [-3.75, -1.96, 30.38], [-4.88, -3.06, 28.11], [-2.7, -0.86, 39.56], [-7.96, -8.06, 37.24], [-2.32, -2.44, 34.97], [-2.67, -0.83, 32.66], [-7.93, -8.03, 30.38], [-4.18, -0.48, 28.07], [-11.34, -5.59, 39.56], [-11.72, -4.01, 37.24], [-10.96, -7.17, 34.97], [-11.32, -5.55, 32.7], [-11.68, -3.96, 30.23], [-3.01, -5.03, 28.11], [-10.59, -2.88, 39.56], [-1.19, -1.31, 37.24], [-10.21, -4.46, 34.97], [-10.58, -2.89, 32.66], [-1.15, -1.31, 30.41], [-2.25, -2.33, 27.72], [-9.84, -0.18, 39.56], [-5.33, -7.39, 37.24], [-9.46, -1.76, 34.97], [-9.81, -0.18, 32.74], [-5.28, -7.41, 30.48], [-6.38, -8.56, 28.13], [-12.09, -8.29, 39.56], [-12.47, -6.71, 37.24], [-6.83, -1.09, 34.97], [-12.06, -8.26, 32.7], [-12.44, -6.67, 30.44], [-13.53, -7.99, 28.23]], "largest_force_eV_per_A": 0.035}, "notes_on_the_results": {"warnings": ["The slab of SiO₂ carries a field, by which its levels are put 1.02 eV higher at the interface than in its middle. The values are less sure for that.", "Alone, the slab of SiO₂ has states deep in its gap, as a face that isn't fully reconstructed does. Its bare levels, the dipole and the work may therefore be far from a real surface's, and so may the line-up where the crystals hardly bond.", "Alone, the slab of SiO₂ has rearranged, moving an atom of Si by 2.1 Å. Its bare levels are that slab's, and the work is measured against it.", "The method joins the film to the table's slab again only where under 0.5 J/m² of work is left, so this joined cell is the search's own, and may not be the lowest. A lower one would have a higher work, and could have another line-up and dipole.", "The comparison with measurements had each search's own bare slabs and joined cell, so it doesn't test a work that is found this way."]}, "run_times": ["structure search with the learned potential PET-MAD and D3 (198 atoms): 645 s on 16 vCPUs (AMD EPYC).", "r²SCAN+rVV10 potentials and edges of a bulk crystal in our DFT code (6 atoms): 6 s on 16 vCPUs (AMD EPYC).", "HSE06 band edges of a bulk crystal in our DFT code (6 atoms): 8 s on 16 vCPUs (AMD EPYC).", "r²SCAN+rVV10 relaxation of a slab in our DFT code, 6 runs (78 to 198 atoms): 50 to 1,195 s each on 16 vCPUs (AMD EPYC, Intel Xeon).", "r²SCAN+rVV10 single point of a slab in our DFT code, 2 runs (198 atoms): 277 to 570 s each on 60 vCPUs (AMD EPYC, Intel Xeon).", "r²SCAN+rVV10 single point of a slab in our DFT code, 3 runs (78 to 120 atoms): 98 to 174 s each on 16 vCPUs (AMD EPYC).", "r²SCAN+rVV10 single point of the table's slab in our DFT code (120 atoms): 138 s on 16 vCPUs (AMD EPYC).", "HSE06 band edges of SiO₂, at listed points and over the zone, in our DFT code (6 atoms): 9 s on 16 vCPUs (AMD EPYC)."]}